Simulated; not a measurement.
{"property": "nucleation of a metal on a surface: a small cluster, flat against heaped", "metal": "Fe", "atoms": 5, "substrate": "bare MgO(100)", "series": ["Fe clusters on bare MgO(100), by the number of atoms", "Clusters of 5 atoms on bare MgO(100), by the metal", "Clusters of 5 Fe atoms, by the substrate"], "slab": "The slab was cut from the bulk crystal, with 3 planes, of which the lowest is held. Its back is bare and relaxed. Its cell has 96 atoms.", "method": "Plane-wave PAW DFT, with a dipole correction, a 2×2 k-mesh shifted off Γ and 0.03 eV of Gaussian smearing, from which the energies are extrapolated to none. r²SCAN+rVV10 (cutoff 570 eV) chose the structures. PBEsol (510 eV) and rev-vdW-DF2 (510 eV) relaxed those again wherever they give a value, with no wider search. All are on r²SCAN+rVV10's lattice. In the DFT code each final energy had a search for lower electronic states with collinear spins, which doesn't try every magnetic order. There is no spin–orbit, zero-point or thermal term, and no vibrations were calculated. The free atom is in each method's lowest state, which needn't be the real atom's.", "search": "The learned potentials PET-MAD-S v1.6.0 and PET-OMat-S v1.0.0 (with D3) and a third one relaxed 490 random, grown and altered starts, and any that split or came within 4.3 Å of its periodic image was dropped. r²SCAN+rVV10 at 450 eV on a 1×1 k-mesh shifted off Γ began to relax 20 of their low structures, and went on with 6, of which 2 had the full settings. A potential also chose some of the relaxations' steps, but every structure here ends on DFT's own forces (at most 0.06 eV/Å, or 0.08 in the other relaxed methods).", "definitions": "A cluster is heaped if an atom sits on top of others, or stands over 1.2 Å above one and clearly further from the slab, so an upright one counts. Any other is called flat, and can be tilted, puckered or even three-dimensional. Either may be a saddle. One under which a bond of the slab has parted counts apart, as reacted. Reactions, alloying and defects weren't searched for. But for their difference, the energies are of the lower of flat and heaped, and a positive binding is a gain.", "known_errors": "This method missed our own marks against measurements. In r²SCAN+rVV10, dimers' binding on metals had a median error of 47% (0.09 eV; always guessing the measured median gives 34%), too strong in 6 of 14, with the right sign in 10 of 11 changes over 0.1 eV. Lone atoms' binding, nearly all on metals, had a median error of 26% (0.53 eV; always guessing the measured median gives 15%), too strong in 21 of 26, with the right sign in 48 of 62 changes over 0.1 eV. Whether the flat cluster of six is the lower gave the observed wetting in 50 of 59 pairs, and wrongly said 'wets' in 9 and 'does not wet' in 0, while guessing that metals alone are wetted gets 50. No nitride, silica or passivated face was among these. A search of twice the effort from another seed, on 25 random pairs of this sort, ended over 0.1 eV lower for 8 of 129 structures and as much higher for 1 (by at most 1.2 eV, or 11% of that one's binding against free atoms). It found 6 forms that the first hadn't, and missed 3. With a denser mesh (and a metal one layer thicker) or a wider sheet, the binding per atom of 12 clusters of four against free atoms moved by at most 0.09 eV (2%). Heaped less flat moved by at most 0.11 eV (10% of its mean size), but for one case whose new search missed the lowest heap, by 2.0 eV.", "doubts": ["Some of these results are doubtful; see the notes after them."], "note": "Its flat form's atoms differ in height by 1.2 Å, so that form isn't a level layer.", "energies_eV": {"heaped less flat, for the whole cluster (positive if flat is lower)": {"r²SCAN+rVV10": -1.45, "PBEsol": -1.74, "rev-vdW-DF2": -1.57}, "binding per atom, against lone adatoms": {"r²SCAN+rVV10": 1.11, "PBEsol": 1.78, "rev-vdW-DF2": 1.53}, "binding of the last atom, against a lone adatom": {"r²SCAN+rVV10": 2.13, "PBEsol": 2.58, "rev-vdW-DF2": 2.2}, "energy per atom over the bulk metal": {"r²SCAN+rVV10": 2.07, "PBEsol": 2.2, "rev-vdW-DF2": 2.06}, "binding per atom, against free atoms": {"r²SCAN+rVV10": 2.82, "PBEsol": 3.45, "rev-vdW-DF2": 2.97}, "binding against two clusters, of 3 and 2 atoms": {"r²SCAN+rVV10": 3.43, "PBEsol": 3.36, "rev-vdW-DF2": 3.05}}, "agreement_on_the_sign": {"heaped less flat, for the whole cluster (positive if flat is lower)": "all 3 methods agree", "binding per atom, against lone adatoms": "all 3 methods agree"}, "structures_in_r²SCAN+rVV10": {"surface_cell_ang": [[11.87, 0.0], [0.0, 11.87]], "flat": {"shape": "three-dimensional", "raised_atoms": 0, "distances_between_neighbours_ang": [2.29, 2.3, 2.32, 2.4, 2.41, 2.44], "each_atom's_nearest_in_the_slab_ang": ["O 2.11", "O 2.14", "O 2.01", "Mg 3.17", "O 2.01"], "heights_over_the_clean_slab's_highest_atom_but_H_ang": [2.13, 2.08, 1.96, 3.15, 2.06], "largest_move_of_a_slab_atom_but_H_ang": 0.11, "bader_charge_e": -0.2, "atoms'_Hirshfeld_moments_muB": [3.7, 3.4, 3.2, 3.6, 3.5], "moment_of_the_cell_muB": 18.0, "highest_filled_and_lowest_empty_level_on_the_mesh_from_the_vacuum_eV": [-3.8, -3.15], "binding_within_the_cluster_lifted_off_and_frozen_eV": 8.45, "binding_of_that_frozen_cluster_to_the_slab_eV": 4.18, "distance_to_its_periodic_image_ang": 7.3, "atoms_from_its_middle_ang": ["Fe -2.84 -1.31 -0.14", "Fe -0.16 1.20 -0.20", "Fe -0.56 -1.18 -0.32", "Fe 1.31 -0.25 0.87", "Fe 2.25 1.54 -0.22"], "nearest_slab_atoms_ang": ["O 2.58 1.56 -2.20", "O -0.38 -1.47 -2.30", "O -3.40 -1.39 -2.18", "O -0.43 1.58 -2.28", "Mg 1.14 -0.02 -2.29", "Mg -1.93 0.15 -2.31", "Mg 1.04 3.12 -2.26", "Mg -1.88 -2.98 -2.26", "Mg 4.08 0.02 -2.27", "Mg 1.13 -2.96 -2.31", "Mg 4.08 3.07 -2.30", "Mg -4.89 0.11 -2.30", "Mg -1.93 3.08 -2.31", "Mg -4.88 -2.92 -2.29"]}, "heaped": {"shape": "three-dimensional", "raised_atoms": 1, "distances_between_neighbours_ang": [2.28, 2.28, 2.35, 2.35, 2.35, 2.35, 2.38, 2.38, 3.12], "each_atom's_nearest_in_the_slab_ang": ["O 2.10", "O 2.08", "O 2.10", "O 2.08", "Mg 3.78"], "heights_over_the_clean_slab's_highest_atom_but_H_ang": [2.08, 2.02, 2.08, 2.02, 3.68], "largest_move_of_a_slab_atom_but_H_ang": 0.1, "bader_charge_e": -0.19, "atoms'_Hirshfeld_moments_muB": [3.2, 3.1, 3.2, 3.1, 3.0], "moment_of_the_cell_muB": 16.0, "highest_filled_and_lowest_empty_level_on_the_mesh_from_the_vacuum_eV": [-3.64, -2.8], "binding_within_the_cluster_lifted_off_and_frozen_eV": 10.58, "binding_of_that_frozen_cluster_to_the_slab_eV": 3.5, "distance_to_its_periodic_image_ang": 9.5, "atoms_from_its_middle_ang": ["Fe -1.24 -1.24 -0.30", "Fe -1.10 1.10 -0.35", "Fe 1.24 1.24 -0.30", "Fe 1.10 -1.10 -0.35", "Fe 0.00 0.00 1.30"], "nearest_slab_atoms_ang": ["O 1.50 -1.50 -2.36", "O -1.50 1.50 -2.36", "O -1.53 -1.53 -2.36", "O 1.54 1.53 -2.36", "Mg 0.00 0.00 -2.48", "Mg 0.00 -3.04 -2.35", "Mg 0.01 3.04 -2.35", "Mg -3.04 0.00 -2.35", "Mg 3.04 0.01 -2.35", "Mg -3.01 -3.01 -2.42", "Mg 3.01 3.01 -2.42", "Mg -3.00 3.00 -2.41", "Mg 3.00 -3.00 -2.41"]}}, "lone_adatom": {"binding_against_the_free_atom_eV": {"r²SCAN+rVV10": 1.71, "PBEsol": 1.67, "rev-vdW-DF2": 1.44}, "in_r²SCAN+rVV10": {"each_atom's_nearest_in_the_slab_ang": ["O 1.89"], "heights_over_the_clean_slab's_highest_atom_but_H_ang": [2.0], "largest_move_of_a_slab_atom_but_H_ang": 0.11, "bader_charge_e": -0.08, "atoms'_Hirshfeld_moments_muB": [3.9], "moment_of_the_cell_muB": 4.0, "highest_filled_and_lowest_empty_level_on_the_mesh_from_the_vacuum_eV": [-4.08, -1.81]}}, "free_atom's_unpaired_electrons": {"r²SCAN+rVV10": 4.0, "PBEsol": 4.0, "rev-vdW-DF2": 4.0, "HSE06+D3(BJ)": 4.0}, "bulk_metal_cohesive_energy_eV": {"r²SCAN+rVV10": 4.88, "PBEsol": 5.66, "rev-vdW-DF2": 5.03}, "clean_slab_in_r²SCAN+rVV10": {"band_edges_from_the_vacuum_on_a_2x2_mesh_through_Gamma_eV": [-5.46, -1.36]}, "other_runs": "Those of the lone adatom, the clean slab and the other references are in this pair's record of two atoms, and each smaller cluster's in its own.", "notes_on_the_results": {"doubts": ["With 4 Fe a learned potential gave a lower structure that came too near its periodic image, such as an endless chain, so a larger cell may hold a lower and longer shape.", "The program questioned the state or energy of the flat cluster of 4 in HSE06+D3(BJ) (dispersion_reference_change)."]}, "run_times": ["relaxations with a learned potential, and not DFT, 5 runs (101 atoms): 1 to 15 s each on one shared H100.", "search for a cluster's structures on the learned potential PET-MAD-S v1.6.0 (101 atoms): 524 s on 8 vCPUs (AMD EPYC).", "search for a cluster's structures on the learned potential PET-OMat-S v1.0.0 (101 atoms): 388 s on 8 vCPUs (AMD EPYC).", "r²SCAN+rVV10 points of a first look at a cluster, in the DFT code, 7 runs (101 atoms): 11 to 21 s each on one H100.", "r²SCAN+rVV10 points of a first look at a cluster (first steps chosen on PET-MAD-S v1.6.0, corrected to them), in the DFT code, 7 runs (101 atoms): 20 to 24 s each on one H100.", "r²SCAN+rVV10 points of a first look at a cluster (first steps chosen on PET-OMat-S v1.0.0, corrected to them), in the DFT code, 6 runs (101 atoms): 21 to 34 s each on one H100.", "r²SCAN+rVV10 points that relax a cluster (first steps chosen on PET-OMat-S v1.0.0, corrected to them), in the DFT code, 5 runs (101 atoms): 24 to 54 s each on one H100.", "r²SCAN+rVV10 points that relax a cluster (first steps chosen on PET-MAD-S v1.6.0, corrected to them), in the DFT code (101 atoms): 36 s on one H100.", "r²SCAN+rVV10 points that relax a cluster, with the search for lower states (first steps chosen on PET-OMat-S v1.0.0, corrected to them), in the DFT code, 2 runs (101 atoms): 68 to 71 s each on one H100.", "PBEsol points that relax a cluster, with the search for lower states (first steps chosen on PET-OMat-S v1.0.0, corrected to them), in the DFT code, 2 runs (101 atoms): 45 to 50 s each on one H100.", "rev-vdW-DF2 points that relax a cluster, with the search for lower states (first steps chosen on PET-OMat-S v1.0.0, corrected to them), in the DFT code, 2 runs (101 atoms): 51 to 56 s each on one H100.", "r²SCAN+rVV10 single points of a cluster lifted off its slab, with the search for lower states, in the DFT code, 2 runs (5 atoms): 19 to 31 s each on one H100."]}